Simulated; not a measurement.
{"material": "P4/mbm Nb₃Si₂(100) on P-3m1 BaMg₂P₂(10-11)", "family": "metals on semiconductors and insulators", "design": {"substrate": "BaMg2P2", "film": "Nb3Si2", "fit": 1}, "method": "One abrupt interface between two stoichiometric slabs in vacuum, at 0 K, with the film strained to the substrate. Indices are on the axes of each space group's standard setting. Each crystal was relaxed beforehand in r²SCAN+rVV10 in VASP. The learned potential PET-MAD ranked its faces and endings, and with D3 chose the arrangement, and but for magnetic metals and some other magnets set the film's thinning and inner displacements and each slab's far face, which DFT holds as they are. r²SCAN+rVV10 in our DFT code (PAW, 480 eV, dipole correction) relaxed up to 6 Å on each side of the interface, and the same atoms of each slab alone, for up to three pairs of endings. The values are those of the pair with the highest work of separation less the cost of its two cuts, which is the potential's less what the bare slabs gain in DFT. Band edges are those of the unstrained bulk crystals in HSE06, plus any spin–orbit shift from r²SCAN in VASP, lined up by the atoms' potentials in each slab's middle, and followed to the interface along any field there.", "check_against_measurements": {"summary": "The barriers were compared with published measurements on 249 pairs, whatever face was measured and with a pair's two barriers related by its measured gap, and were 0.45 eV off for electrons and 0.53 for holes (root mean square), with the largest misses on wide gaps. Their differences between two substrates under one metal beat predicting none, though for electrons only narrowly without the gaps of over 5 eV, but those between two metals on one substrate didn't: they were 0.44 eV off against 0.38, though 70% of those measured at 0.2 eV or more had the right sign. The works were compared with those of 62 pairs, mostly from liquid drops on ceramics or glass and then raised by 28% (the median by which the solid metals' calculated surface energies exceed their liquids' measured surface tensions), and were 0.76 J/m² too high on average, most of all on nitrides, SiC and diamond, and their differences were worse than predicting none (1.04 against 0.54 J/m²). The dipole is unchecked. Where two metals' barriers were calculated to differ by 0.65 eV or more, the measured difference was typically a third of that, so a ranking of metals is the calculation's, and may not hold in real contacts. The 25 electron barriers that were calculated at 0.6 eV or less, with 1.5 eV or more for holes, were 0.5 eV too low on average. About a fifth of the library was added after this comparison: most of its magnets, ordered alloys and semimetals, every crystal of over 24 atoms, and those with Pr, Nd or a noble gas. Eleven electron barriers with those metals, seven of them Cr's, were then 0.77 eV off, or 0.43 without Cr on BN, which was 2.2 eV too low. Three more were stopped unfinished.", "properties": {"electron barrier": {"bar": "missed, with an error in a change of substrate of 0.63 eV, against a bar of 0.40 and 1.31 for predicting no change", "least_change_taken_as_resolved": "0.65 eV"}, "hole barrier": {"bar": "missed, with an error in a change of substrate of 0.80 eV, against a bar of 0.40 and 1.71 for predicting no change", "least_change_taken_as_resolved": "0.8 eV"}}, "failed": {"a barrier's change between two metals on one substrate": "an error of 0.44 eV, against a bar of 0.40 and 0.38 for predicting no change", "work of separation": "an error in a change of 1.04 J/m², against a bar of 0.45 and 0.54 for predicting no change"}}, "known_limit": "Against measurements of liquid metals on crystals with a gap, this method's works of separation did worse than predicting no change. They are those of ideal, clean faces, and can be many times the measured ones, above all on diamond, SiC and nitrides.", "warnings": ["Nothing tests how far the two crystals would react in time, or whether this interface could be grown. Other faces, endings or oxygen contents can give very different values."], "caution": "Some of these results are doubtful; see the notes after them.", "substrate": {"formula": "BaMg2P2", "space_group": "P-3m1", "lattice_lengths_A": [4.35, 4.35, 7.578], "face": "(10-11)", "cells_in_the_ending": 1, "outer_planes_before_relaxing": "Mg, BaP at 0.9 Å, P at 1.2 Å, Mg at 2.0 Å", "on_the_relaxed_bare_face": "each element's outermost atom lies at a depth of 0.0 Å for Mg, 0.4 Å for P and 0.5 Å for Ba", "hse06_gap_eV": 1.76, "r2scan_rvv10_gap_without_spin_orbit_coupling_eV": 1.44, "spin_orbit_coupling_included": true, "bare_ionisation_energy_eV": 4.0, "bare_electron_affinity_eV": 2.24}, "film": {"formula": "Nb3Si2", "space_group": "P4/mbm", "lattice_lengths_A": [6.72, 6.72, 3.497], "face": "(100)", "cells_in_the_ending": 1, "outer_planes_before_relaxing": "Nb, NbSi at 1.0 Å, NbSi at 2.4 Å", "on_the_relaxed_bare_face": "each element's outermost atom lies at a depth of 0.0 Å for Nb and 0.5 Å for Si", "note": "The lattice lengths are the unstrained crystal's, and the bare levels the strained film's.", "bare_work_function_eV": 3.43}, "fit": "6 cells of Nb₃Si₂(100) on 4 of BaMg₂P₂(10-11), with [001] along [01-1-1], in 147.3 Å² and 260 atoms; the film is strained by +2.6% and +1.8% in the plane and −1.3% along its normal", "values": {"electron_barrier_eV": -0.01, "hole_barrier_eV": 1.77, "work_of_separation_J_per_m2": 1.63, "shortest_distance_across_A": 2.45, "interface_dipole_eV": 1.2}, "standard_errors": {"electron_barrier_eV": 0.2, "hole_barrier_eV": 0.2, "interface_dipole_eV": 0.2}, "definitions": {"electron_barrier_eV": "The substrate's conduction edge less the Fermi level.", "hole_barrier_eV": "The Fermi level less the substrate's valence edge.", "work_of_separation_J_per_m2": "The energy to part the interface into two relaxed slabs, with the film still strained.", "shortest_distance_across_A": "The shortest distance between an atom of the substrate and one of the film.", "interface_dipole_eV": "How far joining raises the film's levels against the substrate's, from where a common vacuum level puts them.", "standard_errors": "Rough allowances for tied endings, a field in a slab, charge in r²SCAN's bands or a semimetal's gap on the k-mesh. They aren't statistical, and leave out the method's own error."}, "search": ["the learned potential PET-MAD, with D3's dispersion, relaxed 48 placings of 3 pairs of endings, and has a work of separation of 1.80 J/m² for this one", "BaMg₂P₂ ends, before relaxing and in one cell of its face, in Mg, BaP at 0.9 Å, P at 1.2 Å, Mg at 2.0 Å", "Nb₃Si₂ ends, before relaxing and in one cell of its face, in Nb, NbSi at 1.0 Å, NbSi at 2.4 Å"], "other_endings": ["in the same DFT with Nb₃Si₂ ending in NbSi, Nb at 1.2 Å, NbSi at 2.2 Å, which ranks 0.47 J/m² behind: electron barrier 0.04 eV, hole barrier 1.72 eV, dipole +2.10 eV and work of separation 1.34 J/m², with a bare work function of 4.38 eV for Nb₃Si₂ and Nb–P nearest across (its joined cell's furthest atom, of Mg, moved 1.60 Å; less sure, for charge in r²SCAN's own bands, a rearranged joined cell and the start of a reaction or of mixing)", "in the same DFT with Nb₃Si₂ ending in NbSi, NbSi at 1.5 Å, Nb at 2.5 Å, which ranks 0.72 J/m² behind: electron barrier 0.49 eV, hole barrier 1.26 eV, dipole +1.73 eV and work of separation 0.91 J/m², with a bare work function of 4.47 eV for Nb₃Si₂ and Si–P nearest across (its joined cell's furthest atom, of Mg, moved 0.83 Å)"], "bonding": "shortest distance across 2.45 Å (Si–Mg, the film's atom first); contacts within 1.17 times their covalent radii and 0.7 Å of both atoms' shortest: Si–Mg 4.8 per nm² at 2.45–2.81 Å, Nb–P 9.5 per nm² at 2.51–2.85 Å, Nb–Mg 8.1 per nm² at 2.85–3.29 Å, Si–Ba 1.4 per nm² at 3.10–3.25 Å, Nb–Ba 1.4 per nm² at 3.21–3.55 Å", "structure": {"cell_A": [[-6.525, 8.463, 0.0], [-10.875, -8.463, 0.0], [0.0, 0.0, 50.4]], "symbols": "Mg P Ba P Mg Mg P Ba P Mg Mg P Ba P Mg Mg P Ba P Mg Mg P Ba P Mg Mg P Ba P Mg Mg P Ba P Mg Mg P Ba P Mg Mg P Ba P Mg Mg P Ba P Mg Mg P Ba P Mg Mg P Ba P Mg Mg P Ba P Mg Mg P Ba P Mg Mg P Ba P Mg Mg P Ba P Mg Mg P Ba P Mg Mg P Ba P Mg Mg P Ba P Mg Mg P Ba P Mg Mg P Ba P Mg Mg P Ba P Mg Mg P Ba P Mg Mg P Ba P Mg Mg P Ba P Mg Mg P Ba P Mg Mg P Ba P Mg Mg P Ba P Mg Si Nb Nb Si Nb Si Nb Nb Si Nb Si Nb Nb Si Nb Si Nb Nb Si Nb Si Nb Nb Si Nb Si Nb Nb Si Nb Si Nb Nb Si Nb Si Nb Nb Si Nb Si Nb Nb Si Nb Si Nb Nb Si Nb Si Nb Nb Si Nb Si Nb Nb Si Nb Si Nb Nb Si Nb Si Nb Nb Si Nb Si Nb Nb Si Nb Si Nb Nb Si Nb Si Nb Nb Si Nb Si Nb Nb Si Nb Si Nb Nb Si Nb Si Nb Nb Si Nb Si Nb Nb Si Nb Si Nb Nb Si Nb Si Nb Nb Si Nb Si Nb Nb Si Nb", "substrate_atoms": 140, "positions_from_the_learned_potential_A": [[-13.05, 3.19, 7.44], [-10.87, 4.41, 7.83], [-6.52, -1.57, 7.94], [-13.05, 0.82, 8.28], [-10.87, 1.99, 9.11], [-10.88, 4.85, 10.42], [-6.53, -2.36, 11.18], [-13.05, 0.07, 11.43], [-10.88, 2.53, 11.64], [-6.52, -4.71, 12.39], [-6.52, -1.92, 13.81], [-4.35, -0.69, 14.59], [-10.88, 1.76, 14.78], [-6.52, -4.27, 14.97], [-4.35, -3.03, 15.76], [-4.35, -0.25, 17.18], [-10.88, 0.99, 17.97], [-6.52, -5.03, 18.16], [-4.35, -2.59, 18.35], [-6.52, -1.35, 19.13], [-10.88, 1.43, 20.55], [-13.05, 2.67, 21.34], [-4.35, -3.35, 21.53], [-6.52, -0.91, 21.72], [-13.05, 0.33, 22.51], [-13.05, 3.11, 23.93], [-10.9, 4.31, 24.79], [-6.54, -1.69, 25.09], [-13.02, 0.73, 25.11], [-10.88, 1.92, 25.61], [-10.34, 4.62, 27.24], [-6.3, -1.76, 29.23], [-13.01, 0.3, 28.4], [-10.64, 3.18, 29.25], [-6.47, -4.39, 29.05], [-8.7, 3.19, 7.44], [-6.52, 4.41, 7.83], [-2.17, -1.57, 7.94], [-8.7, 0.82, 8.28], [-6.52, 1.99, 9.11], [-6.52, 4.85, 10.42], [-8.7, 6.1, 11.18], [-8.7, 0.07, 11.43], [-6.53, 2.53, 11.64], [-8.7, 3.76, 12.39], [-8.7, 6.54, 13.81], [-6.52, 7.78, 14.59], [-6.52, 1.76, 14.78], [-8.7, 4.2, 14.97], [-6.52, 5.43, 15.76], [-6.52, 8.22, 17.18], [-6.52, 0.99, 17.97], [-8.7, 3.43, 18.16], [-6.52, 5.87, 18.35], [-2.17, -1.35, 19.13], [-6.52, 1.43, 20.55], [-8.7, 2.67, 21.34], [-6.52, 5.11, 21.53], [-2.17, -0.91, 21.72], [-8.7, 0.33, 22.51], [-8.7, 3.11, 23.93], [-6.53, 4.29, 24.74], [-2.17, -1.65, 24.75], [-8.71, 0.73, 25.15], [-6.55, 1.95, 25.97], [-6.7, 4.77, 27.23], [-8.77, 6.39, 27.73], [-9.03, -0.04, 28.42], [-6.76, 2.3, 28.58], [-7.84, 5.81, 29.84], [-4.35, 3.19, 7.44], [-13.05, -4.05, 7.83], [-15.22, -1.57, 7.94], [-4.35, 0.82, 8.28], [-2.17, 1.99, 9.11], [-13.05, -3.61, 10.42], [-15.23, -2.36, 11.18], [-4.35, 0.07, 11.43], [-2.18, 2.53, 11.64], [-4.35, 3.76, 12.39], [-15.23, -1.92, 13.81], [-13.05, -0.69, 14.59], [-2.17, 1.76, 14.78], [-4.35, 4.2, 14.97], [-13.05, -3.03, 15.76], [-13.05, -0.25, 17.18], [-2.17, 0.99, 17.97], [-4.35, 3.43, 18.16], [-13.05, -2.59, 18.35], [-15.23, -1.35, 19.13], [-2.17, 1.43, 20.55], [-4.35, 2.67, 21.34], [-13.05, -3.35, 21.53], [-15.23, -0.91, 21.72], [-4.35, 0.33, 22.51], [-4.35, 3.11, 23.93], [-13.02, -4.18, 24.89], [-15.21, -1.73, 24.91], [-4.36, 0.77, 25.16], [-2.14, 1.89, 25.62], [-13.19, -3.8, 27.54], [-15.29, -2.43, 28.07], [-3.87, 0.5, 28.5], [-12.15, -5.84, 29.29], [-4.89, 3.87, 29.46], [-10.87, -5.28, 7.44], [-8.7, -4.05, 7.83], [-10.87, -1.57, 7.94], [-10.87, -7.64, 8.28], [-8.7, -6.47, 9.11], [-8.7, -3.61, 10.42], [-10.88, -2.36, 11.18], [-10.88, -8.39, 11.43], [-8.7, -5.94, 11.64], [-10.88, -4.71, 12.39], [-10.88, -1.92, 13.81], [-8.7, -0.69, 14.59], [-8.7, -6.71, 14.78], [-10.88, -4.27, 14.97], [-8.7, -3.03, 15.76], [-8.7, -0.25, 17.18], [-15.23, 0.99, 17.97], [-10.88, -5.03, 18.16], [-8.7, -2.59, 18.35], [-10.88, -1.35, 19.13], [-15.23, 1.43, 20.55], [-10.88, -5.79, 21.34], [-8.7, -3.35, 21.53], [-10.88, -0.91, 21.72], [-10.88, -8.14, 22.51], [-10.88, -5.36, 23.93], [-8.75, -4.12, 24.72], [-10.9, -1.66, 24.9], [-10.82, -7.7, 25.08], [-8.6, -6.51, 25.76], [-10.13, -4.37, 26.89], [-11.13, -2.47, 28.2], [-17.3, 0.04, 28.18], [-8.58, -5.82, 28.27], [-9.24, -3.71, 29.57], [-3.03, 2.99, 42.96], [-3.37, 0.47, 42.4], [-11.74, -6.04, 41.58], [-5.76, 0.87, 41.39], [-3.71, 2.46, 40.44], [-12.55, -4.42, 39.65], [-4.44, -0.37, 39.27], [-1.69, 1.78, 38.29], [-4.4, 1.91, 38.0], [-11.87, -3.89, 37.16], [-3.03, 3.01, 36.31], [-3.55, 0.33, 36.0], [-11.69, -6.01, 35.0], [-5.74, 0.85, 34.7], [-3.7, 2.41, 33.89], [-12.52, -4.46, 33.02], [-4.45, -0.36, 32.68], [-1.78, 1.77, 31.73], [-4.42, 1.96, 31.38], [-12.04, -3.67, 30.53], [-8.46, -1.24, 42.96], [-8.81, -3.76, 42.4], [-6.3, -1.81, 41.58], [-11.2, -3.36, 41.39], [-9.15, -1.77, 40.44], [-7.11, -0.19, 39.65], [-9.87, -4.6, 39.27], [-7.13, -2.46, 38.29], [-9.84, -2.32, 38.0], [-6.43, 0.34, 37.16], [-8.47, -1.22, 36.31], [-8.99, -3.9, 36.0], [-6.27, -1.8, 34.98], [-11.17, -3.35, 34.68], [-9.16, -1.76, 33.86], [-7.1, -0.26, 33.0], [-9.87, -4.53, 32.6], [-7.21, -2.5, 31.63], [-9.92, -2.09, 31.38], [-6.48, 0.49, 30.61], [-0.85, 0.17, 42.96], [-7.72, 6.11, 42.4], [-16.09, -0.4, 41.58], [-3.58, -1.95, 41.39], [-1.54, -0.36, 40.44], [-10.37, -7.24, 39.65], [-8.79, 5.28, 39.27], [-6.04, 7.42, 38.29], [-2.23, -0.91, 38.0], [-9.7, -6.71, 37.16], [-0.86, 0.19, 36.31], [-7.9, 5.98, 36.0], [-16.06, -0.34, 35.02], [-3.59, -1.96, 34.64], [-1.55, -0.37, 33.84], [-10.43, -7.23, 32.95], [-8.78, 5.28, 32.68], [-6.11, 7.35, 31.86], [-2.28, -0.82, 31.29], [-9.82, -6.47, 30.55], [-6.29, -4.06, 42.96], [-13.16, 1.88, 42.4], [-10.65, 3.83, 41.58], [-9.02, -6.18, 41.39], [-6.98, -4.59, 40.44], [-4.94, -3.01, 39.65], [-14.22, 1.04, 39.27], [-11.48, 3.19, 38.29], [-7.66, -5.14, 38.0], [-4.26, -2.48, 37.16], [-6.29, -4.04, 36.31], [-13.34, 1.74, 36.0], [-10.63, 3.87, 34.98], [-9.0, -6.16, 34.63], [-6.98, -4.6, 33.82], [-4.98, -3.06, 32.87], [-14.23, 1.03, 32.64], [-11.54, 3.07, 31.68], [-7.64, -5.17, 31.33], [-4.19, -2.68, 30.39], [-5.2, 5.82, 42.96], [-5.55, 3.29, 42.4], [-13.91, -3.22, 41.58], [-7.93, 3.69, 41.39], [-5.89, 5.28, 40.44], [-14.72, -1.6, 39.65], [-6.61, 2.46, 39.27], [-3.87, 4.6, 38.29], [-6.58, 4.73, 38.0], [-14.05, -1.07, 37.16], [-5.21, 5.83, 36.31], [-5.72, 3.15, 36.0], [-13.86, -3.17, 35.05], [-7.94, 3.71, 34.7], [-5.93, 5.3, 33.92], [-14.76, -1.57, 33.06], [-6.61, 2.42, 32.81], [-3.9, 4.55, 32.03], [-6.46, 4.64, 31.48], [-14.51, -1.8, 30.47], [-10.64, 1.58, 42.96], [-10.98, -0.94, 42.4], [-8.47, 1.01, 41.58], [-13.37, -0.54, 41.39], [-11.33, 1.05, 40.44], [-9.29, 2.63, 39.65], [-12.05, -1.78, 39.27], [-9.31, 0.37, 38.29], [-12.01, 0.5, 38.0], [-8.61, 3.16, 37.16], [-10.64, 1.6, 36.31], [-11.16, -1.08, 36.0], [-8.43, 1.06, 35.02], [-13.37, -0.5, 34.69], [-11.33, 1.05, 33.86], [-9.31, 2.67, 32.99], [-12.09, -1.77, 32.76], [-9.29, 0.4, 31.89], [-11.93, 0.43, 31.37], [-8.44, 3.02, 30.53]], "relaxed_positions_A": [[-13.05, 3.19, 7.44], [-10.87, 4.41, 7.83], [-6.52, -1.57, 7.94], [-13.05, 0.82, 8.28], [-10.87, 1.99, 9.11], [-10.88, 4.85, 10.42], [-6.53, -2.36, 11.18], [-13.05, 0.07, 11.43], [-10.88, 2.53, 11.64], [-6.52, -4.71, 12.39], [-6.52, -1.92, 13.81], [-4.35, -0.69, 14.59], [-10.88, 1.76, 14.78], [-6.52, -4.27, 14.97], [-4.35, -3.03, 15.76], [-4.35, -0.25, 17.18], [-10.88, 0.99, 17.97], [-6.52, -5.03, 18.16], [-4.35, -2.59, 18.35], [-6.52, -1.35, 19.13], [-10.88, 1.43, 20.55], [-13.05, 2.67, 21.34], [-4.35, -3.35, 21.53], [-6.52, -0.91, 21.72], [-13.05, 0.33, 22.51], [-13.05, 3.11, 23.93], [-10.89, 4.32, 24.79], [-6.54, -1.7, 25.25], [-13.03, 0.75, 25.07], [-10.88, 1.93, 25.65], [-10.28, 4.59, 27.28], [-6.35, -1.75, 29.21], [-12.94, 0.41, 28.43], [-10.65, 3.19, 29.3], [-6.47, -4.38, 29.09], [-8.7, 3.19, 7.44], [-6.52, 4.41, 7.83], [-2.17, -1.57, 7.94], [-8.7, 0.82, 8.28], [-6.52, 1.99, 9.11], [-6.52, 4.85, 10.42], [-8.7, 6.1, 11.18], [-8.7, 0.07, 11.43], [-6.53, 2.53, 11.64], [-8.7, 3.76, 12.39], [-8.7, 6.54, 13.81], [-6.52, 7.78, 14.59], [-6.52, 1.76, 14.78], [-8.7, 4.2, 14.97], [-6.52, 5.43, 15.76], [-6.52, 8.22, 17.18], [-6.52, 0.99, 17.97], [-8.7, 3.43, 18.16], [-6.52, 5.87, 18.35], [-2.17, -1.35, 19.13], [-6.52, 1.43, 20.55], [-8.7, 2.67, 21.34], [-6.52, 5.11, 21.53], [-2.17, -0.91, 21.72], [-8.7, 0.33, 22.51], [-8.7, 3.11, 23.93], [-6.53, 4.31, 24.71], [-2.16, -1.62, 24.76], [-8.7, 0.74, 25.12], [-6.55, 1.96, 25.97], [-6.68, 4.77, 27.23], [-8.7, 6.38, 27.7], [-9.03, 0.02, 28.41], [-6.75, 2.36, 28.56], [-7.88, 5.8, 29.85], [-4.35, 3.19, 7.44], [-13.05, -4.05, 7.83], [-15.22, -1.57, 7.94], [-4.35, 0.82, 8.28], [-2.17, 1.99, 9.11], [-13.05, -3.61, 10.42], [-15.23, -2.36, 11.18], [-4.35, 0.07, 11.43], [-2.18, 2.53, 11.64], [-4.35, 3.76, 12.39], [-15.23, -1.92, 13.81], [-13.05, -0.69, 14.59], [-2.17, 1.76, 14.78], [-4.35, 4.2, 14.97], [-13.05, -3.03, 15.76], [-13.05, -0.25, 17.18], [-2.17, 0.99, 17.97], [-4.35, 3.43, 18.16], [-13.05, -2.59, 18.35], [-15.23, -1.35, 19.13], [-2.17, 1.43, 20.55], [-4.35, 2.67, 21.34], [-13.05, -3.35, 21.53], [-15.23, -0.91, 21.72], [-4.35, 0.33, 22.51], [-4.35, 3.11, 23.93], [-13.02, -4.17, 24.84], [-15.2, -1.72, 24.96], [-4.36, 0.77, 25.14], [-2.13, 1.92, 25.71], [-13.16, -3.78, 27.57], [-15.26, -2.4, 28.08], [-3.87, 0.48, 28.53], [-12.2, -5.83, 29.32], [-4.84, 3.88, 29.44], [-10.87, -5.28, 7.44], [-8.7, -4.05, 7.83], [-10.87, -1.57, 7.94], [-10.87, -7.64, 8.28], [-8.7, -6.47, 9.11], [-8.7, -3.61, 10.42], [-10.88, -2.36, 11.18], [-10.88, -8.39, 11.43], [-8.7, -5.94, 11.64], [-10.88, -4.71, 12.39], [-10.88, -1.92, 13.81], [-8.7, -0.69, 14.59], [-8.7, -6.71, 14.78], [-10.88, -4.27, 14.97], [-8.7, -3.03, 15.76], [-8.7, -0.25, 17.18], [-15.23, 0.99, 17.97], [-10.88, -5.03, 18.16], [-8.7, -2.59, 18.35], [-10.88, -1.35, 19.13], [-15.23, 1.43, 20.55], [-10.88, -5.79, 21.34], [-8.7, -3.35, 21.53], [-10.88, -0.91, 21.72], [-10.88, -8.14, 22.51], [-10.88, -5.36, 23.93], [-8.75, -4.11, 24.7], [-10.91, -1.65, 24.96], [-10.82, -7.7, 25.06], [-8.6, -6.51, 25.77], [-10.11, -4.36, 26.93], [-11.1, -2.45, 28.19], [-17.27, 0.08, 28.25], [-8.58, -5.81, 28.28], [-9.17, -3.62, 29.56], [-3.03, 3.0, 43.01], [-3.38, 0.47, 42.45], [-11.74, -6.04, 41.62], [-5.76, 0.87, 41.44], [-3.72, 2.46, 40.49], [-12.55, -4.42, 39.7], [-4.44, -0.36, 39.32], [-1.7, 1.78, 38.34], [-4.4, 1.91, 38.05], [-11.87, -3.89, 37.2], [-3.03, 3.01, 36.36], [-3.55, 0.34, 36.05], [-11.68, -5.99, 35.07], [-5.75, 0.85, 34.73], [-3.71, 2.4, 33.91], [-12.53, -4.47, 33.06], [-4.49, -0.36, 32.71], [-1.8, 1.77, 31.77], [-4.45, 1.96, 31.36], [-12.0, -3.66, 30.57], [-8.47, -1.24, 43.01], [-8.81, -3.76, 42.45], [-6.3, -1.81, 41.62], [-11.2, -3.36, 41.44], [-9.15, -1.77, 40.49], [-7.11, -0.19, 39.7], [-9.88, -4.6, 39.32], [-7.13, -2.45, 38.34], [-9.84, -2.32, 38.05], [-6.44, 0.34, 37.2], [-8.47, -1.22, 36.36], [-8.99, -3.9, 36.05], [-6.26, -1.79, 35.04], [-11.18, -3.34, 34.74], [-9.18, -1.77, 33.89], [-7.13, -0.26, 33.04], [-9.88, -4.54, 32.67], [-7.19, -2.48, 31.68], [-9.94, -2.1, 31.4], [-6.5, 0.49, 30.63], [-0.85, 0.18, 43.01], [-7.73, 6.11, 42.45], [-16.09, -0.4, 41.62], [-3.59, -1.95, 41.44], [-1.54, -0.36, 40.49], [-10.38, -7.24, 39.7], [-8.79, 5.28, 39.32], [-6.05, 7.42, 38.34], [-2.23, -0.91, 38.05], [-9.7, -6.71, 37.2], [-0.86, 0.19, 36.36], [-7.9, 5.98, 36.05], [-16.05, -0.33, 35.06], [-3.58, -1.94, 34.68], [-1.56, -0.38, 33.85], [-10.43, -7.24, 32.99], [-8.81, 5.26, 32.71], [-6.14, 7.33, 31.91], [-2.31, -0.84, 31.31], [-9.88, -6.34, 30.56], [-6.29, -4.06, 43.01], [-13.16, 1.88, 42.45], [-10.65, 3.83, 41.62], [-9.03, -6.18, 41.44], [-6.98, -4.59, 40.49], [-4.94, -3.01, 39.7], [-14.23, 1.05, 39.32], [-11.48, 3.19, 38.34], [-7.67, -5.14, 38.05], [-4.26, -2.48, 37.2], [-6.3, -4.04, 36.36], [-13.34, 1.75, 36.05], [-10.62, 3.88, 35.04], [-9.0, -6.16, 34.68], [-6.98, -4.61, 33.85], [-4.99, -3.04, 32.94], [-14.24, 1.03, 32.69], [-11.55, 3.1, 31.76], [-7.67, -5.17, 31.36], [-4.21, -2.66, 30.44], [-5.2, 5.82, 43.01], [-5.55, 3.29, 42.45], [-13.91, -3.22, 41.62], [-7.94, 3.69, 41.44], [-5.89, 5.28, 40.49], [-14.73, -1.6, 39.7], [-6.61, 2.46, 39.32], [-3.87, 4.6, 38.34], [-6.58, 4.73, 38.05], [-14.05, -1.07, 37.2], [-5.21, 5.83, 36.36], [-5.73, 3.16, 36.05], [-13.86, -3.17, 35.09], [-7.94, 3.71, 34.73], [-5.94, 5.31, 33.93], [-14.77, -1.58, 33.07], [-6.63, 2.42, 32.82], [-3.89, 4.54, 32.04], [-6.46, 4.63, 31.47], [-14.39, -1.81, 30.45], [-10.64, 1.59, 43.01], [-10.99, -0.94, 42.45], [-8.48, 1.01, 41.62], [-13.38, -0.54, 41.44], [-11.33, 1.05, 40.49], [-9.29, 2.64, 39.7], [-12.05, -1.77, 39.32], [-9.31, 0.37, 38.34], [-12.02, 0.5, 38.05], [-8.61, 3.16, 37.2], [-10.65, 1.6, 36.36], [-11.16, -1.08, 36.05], [-8.43, 1.06, 35.07], [-13.37, -0.5, 34.72], [-11.34, 1.05, 33.88], [-9.34, 2.66, 33.04], [-12.1, -1.8, 32.81], [-9.32, 0.4, 31.92], [-11.96, 0.4, 31.38], [-8.44, 2.99, 30.56]], "largest_force_eV_per_A": 0.057}, "notes_on_the_results": {"warnings": ["The Fermi level has reached r²SCAN's own conduction band, whose carriers hold it back, so the barriers are less sure. The edges are read just behind the relaxed atoms.", "A negative barrier's size isn't reliable, since the edges were corrected after the charge had settled, and the k-mesh misses the band's extremum. It means that there is little or no barrier, and that the other is about the gap.", "The joined cell has rearranged, moving an atom of Mg in BaMg₂P₂ by 2.4 Å, and another search could end elsewhere.", "The crystals have begun to react or mix, and the values include that. These atoms have lost at least half of their shortest bonds to their own crystal, and are bonded to the other: 2 P of BaMg₂P₂ (from Mg to Nb), 1 Mg of BaMg₂P₂ (from P to Si) and 1 Nb of Nb₃Si₂ (from Si to P)."]}, "run_times": ["structure search with the learned potential PET-MAD and D3 (260 atoms): 656 s on 16 vCPUs (AMD EPYC).", "r²SCAN+rVV10 potentials and edges of a bulk crystal in our DFT code (5 atoms): 4 s on 16 vCPUs (AMD EPYC).", "HSE06 band edges of a bulk crystal in our DFT code (5 atoms): 8 s on 16 vCPUs (AMD EPYC).", "r²SCAN+rVV10 relaxation of a slab in our DFT code, 7 runs (120 to 260 atoms): 104 to 2,804 s each on 16 vCPUs (AMD EPYC, Intel Xeon).", "r²SCAN+rVV10 single point of a slab in our DFT code, 3 runs (260 atoms): 432 to 624 s each on 60 vCPUs (AMD EPYC, Intel Xeon).", "r²SCAN+rVV10 single point of a slab in our DFT code, 4 runs (120 to 140 atoms): 46 to 177 s each on 16 vCPUs (AMD EPYC, Intel Xeon)."]}